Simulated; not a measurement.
{"material": "amorphous Ge₁₆Te₈₄", "family": "chalcogenide glasses", "design": {"Ge": 16, "As": 0, "Sb": 0, "Si": 0, "Ga": 0, "chalcogens": {"Te": 100}}, "nominal_atomic_percent": {"Ge": 16, "Te": 84.0}, "method": "One small cell of this glass, which a learned potential quenched from the melt. r²SCAN-D3 in the DFT code relaxed the atoms without spin, in a cell whose volume the potential had set, and HSE06 was run on the result. A gap lies between a cell's highest filled and lowest empty levels at Γ. The gap without tail states leaves about four orbitals per hundred atoms out of each band. The formation energy is from the elements' crystals, with no correction. The quench is many orders of magnitude faster than any real melt's, and the glass has no hydrogen or pores, so a deposited film may be denser or lighter. This composition may crystallise or unmix when it is really melted. In tests r²SCAN-D3 lowered the potential's resting cells by 20 to 75 meV/atom, so the potential's structures are approximate.", "check_against_measurements": "None of these values has been checked against measurements.", "atoms_in_the_cell": {"Ge": 13, "Te": 68}, "shows_crystalline_order": false, "formation_energy_ev_per_atom": 0.085, "r2scan_gap_ev": 0.403, "r2scan_gap_without_tail_states_ev": 0.841, "hse06_gap_ev": 0.608, "hse06_gap_without_tail_states_ev": 1.136, "relaxation": {"converged": true, "steps": 21, "energy_change_ev": -3.608, "largest_force_left_ev_per_angstrom": 0.041}, "structure_from_the_learned_potential": {"cubic_cell_side_angstrom": 14.3, "positions_angstrom": {"Ge": [[10.011, 2.341, 1.843], [4.499, 9.397, 5.962], [3.608, 5.198, 10.978], [11.405, 6.559, 7.967], [1.556, 7.128, 4.731], [11.01, 1.446, 11.135], [0.637, 6.41, 8.741], [5.591, 2.578, 8.895], [5.815, 7.593, 13.003], [3.822, 4.787, 0.617], [0.33, 13.164, 4.725], [3.774, 5.259, 7.252], [12.603, 12.264, 10.55]], "Te": [[7.062, 1.791, 10.887], [11.551, 3.982, 5.074], [1.988, 11.994, 3.029], [0.555, 10.866, 10.493], [2.244, 10.183, 7.137], [9.589, 9.796, 5.68], [2.507, 0.424, 0.409], [9.55, 13.359, 8.083], [13.966, 0.67, 1.246], [14.28, 1.356, 4.004], [8.136, 2.229, 3.633], [0.369, 9.402, 5.205], [6.442, 4.776, 7.782], [11.199, 0.08, 6.06], [5.777, 10.68, 3.903], [0.117, 10.518, 0.566], [10.996, 14.242, 1.784], [5.55, 0.82, 6.986], [10.994, 11.097, 8.863], [11.705, 7.545, 0.122], [9.074, 3.142, 13.859], [8.494, 12.98, 2.266], [9.126, 7.017, 9.123], [6.877, 12.104, 10.509], [4.773, 2.969, 5.401], [12.163, 4.027, 8.473], [11.695, 3.209, 12.931], [11.96, 4.04, 2.33], [3.061, 7.275, 9.395], [7.91, 8.702, 2.265], [7.758, 11.912, 5.82], [9.539, 13.821, 12.184], [9.445, 2.748, 9.477], [7.475, 4.904, 3.598], [13.136, 8.312, 8.834], [14.022, 4.694, 10.507], [4.182, 13.052, 4.415], [3.059, 3.114, 9.446], [2.028, 5.053, 13.024], [0.922, 1.836, 6.855], [0.743, 5.213, 6.349], [0.7, 6.587, 2.343], [9.887, 10.607, 1.787], [4.676, 1.381, 12.818], [13.62, 8.882, 12.734], [11.538, 12.082, 12.931], [1.293, 13.399, 7.163], [6.13, 9.169, 7.978], [6.614, 12.138, 13.328], [4.217, 6.983, 4.902], [3.708, 1.543, 3.106], [12.912, 8.92, 2.443], [7.8, 7.676, 6.236], [4.409, 11.566, 9.35], [2.308, 4.161, 2.649], [5.137, 6.966, 1.164], [3.1, 13.871, 10.444], [4.436, 10.823, 0.111], [5.786, 2.992, 0.474], [9.407, 6.293, 1.996], [1.613, 12.684, 12.5], [8.109, 8.88, 12.651], [11.264, 6.747, 5.353], [9.889, 6.888, 11.88], [6.13, 5.445, 11.539], [13.111, 0.467, 9.961], [3.843, 9.16, 12.248], [12.252, 12.06, 4.97]]}}, "structure_relaxed_by_dft": {"cubic_cell_side_angstrom": 14.3, "positions_angstrom": {"Ge": [[9.86, 2.537, 1.657], [4.653, 9.214, 6.224], [3.649, 5.204, 10.987], [11.36, 6.313, 8.091], [1.642, 7.147, 4.899], [11.098, 1.517, 11.328], [0.716, 6.41, 8.895], [5.65, 2.331, 9.032], [5.838, 7.666, 12.878], [3.968, 4.916, 0.625], [14.181, 13.32, 4.13], [3.912, 4.672, 6.996], [12.83, 12.353, 10.403]], "Te": [[7.075, 1.677, 11.081], [11.957, 3.824, 4.727], [1.923, 12.148, 2.779], [0.647, 10.749, 10.609], [2.437, 10.032, 7.41], [9.576, 9.786, 5.682], [2.963, 0.16, 0.462], [10.14, 13.577, 7.658], [13.5, 0.524, 0.961], [14.229, 1.58, 3.495], [8.243, 2.499, 3.668], [0.646, 9.516, 5.342], [6.608, 4.391, 7.726], [10.741, 14.236, 4.872], [5.728, 10.818, 4.429], [0.902, 9.966, 0.613], [10.805, 0.12, 1.519], [5.311, 0.323, 7.326], [11.79, 11.458, 8.156], [11.554, 8.026, 0.278], [8.787, 3.316, 13.722], [7.35, 12.863, 2.238], [9.265, 7.205, 9.383], [6.874, 11.748, 10.819], [5.243, 2.67, 5.467], [12.249, 3.847, 8.478], [11.459, 3.673, 12.9], [11.899, 4.192, 1.995], [3.122, 7.265, 9.434], [7.747, 8.692, 2.266], [7.821, 11.81, 6.224], [9.664, 13.679, 11.887], [9.382, 2.77, 9.709], [7.076, 4.899, 2.893], [13.042, 8.104, 9.001], [14.115, 4.495, 10.478], [3.344, 12.946, 5.267], [3.152, 3.088, 9.421], [2.109, 5.192, 13.062], [0.847, 1.96, 6.589], [0.559, 5.355, 6.487], [0.741, 6.377, 2.588], [9.315, 10.974, 1.9], [4.174, 1.697, 12.777], [13.821, 9.024, 12.513], [11.507, 11.725, 12.566], [0.725, 13.554, 6.73], [6.148, 8.825, 8.318], [6.766, 12.576, 13.599], [4.283, 6.951, 4.898], [3.77, 0.903, 3.768], [13.27, 9.147, 2.463], [8.026, 7.562, 6.664], [4.674, 12.426, 9.306], [2.523, 4.2, 2.661], [5.181, 7.193, 1.123], [2.542, 13.953, 10.623], [4.838, 10.765, 0.272], [5.632, 2.868, 0.648], [9.673, 6.58, 1.958], [1.734, 12.676, 12.899], [8.082, 8.973, 12.507], [10.942, 6.471, 5.484], [9.847, 6.844, 12.349], [6.143, 5.398, 11.616], [13.391, 0.639, 10.331], [3.962, 9.451, 12.328], [11.93, 11.891, 3.917]]}}, "run_times": ["a learned potential's quench at 0.5 K/ps in LAMMPS, 4 melts to a run, 4 runs (400 atoms): 5,441 to 5,759 s each on 4 vCPUs (AMD EPYC).", "a learned potential's quench of 6 small cells in LAMMPS (81 atoms): 157 s on 4 vCPUs (AMD EPYC).", "r²SCAN-D3 relaxation, 6 runs (81 atoms): 146 to 478 s each on 16 vCPUs (AMD EPYC, Intel Xeon).", "r²SCAN-D3 single point, 6 runs (81 atoms): 10 to 16 s each on 16 vCPUs (AMD EPYC, Intel Xeon).", "HSE06 single point, 6 runs (81 atoms): 30 to 49 s each on 16 vCPUs (AMD EPYC, Intel Xeon)."]}